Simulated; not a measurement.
{"formula": "YRuPtSi2", "space_group": "I-4m2", "property": "plasma frequency and Fermi velocity", "method": {"name": "r²SCAN", "program": "The DFT code and BoltzTraP2 26.3.1", "known_error": "In our tests on 28 metals, its plasma frequencies missed the measured ones by 13% in the median and were mostly too high, most of all in the magnets Fe and FeSn, at 1.7 and 2.6 times the measured."}, "notes": ["BoltzTraP2 interpolated the bands from 264 irreducible k-points. The sums over the Fermi surface are at 300 K, without spin–orbit coupling. The plasma frequency is Drude's, unscreened. All electrons are taken to have one mean free path λ, which isn't calculated. Correlations that make electrons heavier are left out."], "values": {"plasma_frequency_eV": 4.36, "rms_fermi_velocity_1e5_m_per_s": 5.35, "resistivity_times_mean_free_path_1e-16_ohm_m2": 16.3, "lowest_plasma_frequency_eV": 3.79, "highest_plasma_frequency_eV": 5.32, "resistivity_times_mean_free_path_along_best_axis_1e-16_ohm_m2": 12.0, "resistivity_times_mean_free_path_along_worst_axis_1e-16_ohm_m2": 19.8}, "structure": {"cell": {"a": 4.066, "c": 9.998}, "sites": [["Y", "2a", 0, 0, 0], ["Ru", "2c", 0, 0.5, 0.25], ["Pt", "2d", 0, 0.5, 0.75], ["Si", "4e", 0, 0, 0.3787]], "relaxed_in": "r²SCAN", "starting_structure": "a guess, made by putting other elements into another crystal's structure, and relaxing or resizing it with learned potentials"}, "ground_state": {"method": "r²SCAN", "program": "dft", "energy_above_hull_meV_per_atom": 1, "magnetic_order": "none"}, "notes_on_the_results": {"notes": ["The plasma frequency is 3.79 eV in the ab plane and 5.32 along c, with a root mean square of 4.36. On their own k-mesh, these sums have 0.42 states per eV and atom at the Fermi level.", "The resistivity times λ is 19.8 × 10⁻¹⁶ Ω m² in the ab plane and 12.0 along c, with a harmonic mean of 16.3."]}, "run_times": {"this_property": ["r²SCAN single point with band energies, 3 runs (5 atoms, 512 k-points): from 13 s (bands at 89 k-points) to 23 s (bands at 264 k-points) on 4 vCPUs (AMD EPYC), summing to 54 s.", "BoltzTraP2, band interpolation and Boltzmann transport, 2 runs (5 atoms, 3 bands): 7 s (89 irreducible k-points) and 8 s (264 irreducible k-points) on 4 vCPUs (Intel Xeon).", "Together these used 4.6 vCPU-minutes."]}}